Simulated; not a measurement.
{"formula": "Ba2(CO3)F2", "space_group": "Pbcn", "property": "effective masses", "method": {"name": "r²SCAN without spin–orbit coupling or phonons, as the bare bands' conductivity masses, averaged over each edge's carriers at 300 K", "program": "The DFT code and BoltzTraP2 26.3.1", "known_error": "We have no test on bands as narrow as its holes', whose masses depend strongly on the functional, and whose real carriers often hop as small polarons, while in our tests the electrons' masses of 12 semiconductors were 8% off HSE06's."}, "notes": ["A carrier's mass is the harmonic mean over directions.", "The distance to the next band is the least at one k-point, among the states within 0.1 eV of the edge.", "The remaining notes are on the crystal's structure and ground state.", "The gap in r²SCAN is typically 20 to 30% too narrow, by our tests."], "structure": {"cell": {"a": 8.36, "b": 8.653, "c": 7.101}, "sites": [["Ba", "8d", 0.1874, 0.1613, 0.0359], ["C", "4c", 0, 0.5152, 0.25], ["O", "4c", 0, 0.6652, 0.25], ["O", "8d", 0.1283, 0.4412, 0.2067], ["F", "8d", 0.1186, 0.1185, 0.4063]], "relaxed_in": "r²SCAN", "starting_structure": "a guess, made by putting other elements into another crystal's structure, and relaxing or resizing it with learned potentials"}, "values": {"electron_mass_mₑ": 1.2, "electron_masses_by_direction_mₑ": {"along c": 0.67, "along b": 1.8, "along a": 2.5}, "electron_density_of_states_mass_mₑ": 1.2, "effective_density_of_conduction_states_at_300_K_per_cm3": 3.3e+19, "conduction_bottom_at": "Γ", "distance_to_the_next_conduction_band_eV": 0.12, "hole_mass_mₑ": 8.4, "hole_masses_by_direction_mₑ": {"along a": 6.1, "along b": 8.5, "along c": 13}, "hole_density_of_states_mass_mₑ": 8.9, "effective_density_of_valence_states_at_300_K_per_cm3": 6.7e+20, "valence_top_at": "Γ", "distance_to_the_next_valence_band_eV": 0.0}, "ground_state": {"method": "r²SCAN", "program": "dft", "energy_above_hull_meV_per_atom": 9, "magnetic_order": "none"}, "run_times": {"this_property": ["r²SCAN single point with band energies, 5 runs (32 atoms, 24 k-points): from 14 s (bands at 30 k-points) to 55 s (bands at 138 k-points) on 16 vCPUs (AMD EPYC), summing to 3.4 min.", "r²SCAN single point with band energies (32 atoms, 24 k-points, bands at 1 k-point): 20 s on 4 vCPUs (AMD EPYC).", "BoltzTraP2, band interpolation and Boltzmann transport (32 atoms, 9 bands, 343 irreducible k-points): 4 s on 4 vCPUs (Intel Xeon).", "Together these used 55 vCPU-minutes."]}}